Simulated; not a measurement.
{"property": "nucleation of a metal on a surface: a small cluster, flat against heaped", "metal": "In", "atoms": 2, "substrate": "W(110), with half a layer of O in threefold hollows (2×1)", "series": ["In clusters on W(110), with half a layer of O in threefold hollows (2×1), by the number of atoms", "Clusters of 2 atoms on W(110), with half a layer of O in threefold hollows (2×1), by the metal", "Clusters of 2 In atoms, by the substrate"], "slab": "The slab was cut from the bulk crystal, with 4 atomic layers. The lowest 2 are held at the bulk's places. Its cell has 72 atoms.", "method": "Plane-wave PAW DFT, with a dipole correction, a 3×3 k-mesh and 0.15 eV of Gaussian smearing, from which the energies are extrapolated to none. r²SCAN+rVV10 (cutoff 570 eV) chose the structures. RPBE (510 eV) and PBEsol (510 eV) relaxed those again wherever they give a value, with no wider search. All are on r²SCAN+rVV10's lattice. In the DFT code each final energy had a search for lower electronic states with collinear spins, which doesn't try every magnetic order. There is no spin–orbit, zero-point or thermal term, and no vibrations were calculated. The free atom is in each method's lowest state, which needn't be the real atom's.", "search": "The learned potentials PET-MAD-S v1.6.0 and PET-OMat-S v1.0.0 (with D3) and a third one relaxed 350 random, grown and altered starts, and any that split or came within 4.3 Å of its periodic image was dropped. r²SCAN+rVV10 at 450 eV on a 2×2 k-mesh shifted off Γ began to relax 9 of their low structures, and went on with 4, of which 2 had the full settings. A potential also chose some of the relaxations' steps, but every structure here ends on DFT's own forces (at most 0.06 eV/Å, or 0.08 in the other relaxed methods).", "definitions": "A cluster is heaped if an atom sits on top of others, or stands over 1.2 Å above one and clearly further from the slab, so an upright one counts. Any other is called flat, and can be tilted, puckered or even three-dimensional. Either may be a saddle. One under which a bond of the slab has parted counts apart, as reacted. Reactions, alloying and defects weren't searched for. But for their difference, the energies are of the lower of flat and heaped, and a positive binding is a gain.", "known_errors": "This method missed our own marks against measurements. In r²SCAN+rVV10, dimers' binding on metals had a median error of 47% (0.09 eV; always guessing the measured median gives 34%), too strong in 6 of 14, with the right sign in 10 of 11 changes over 0.1 eV. Lone atoms' binding, nearly all on metals, had a median error of 26% (0.53 eV; always guessing the measured median gives 15%), too strong in 21 of 26, with the right sign in 48 of 62 changes over 0.1 eV. Whether the flat cluster of six is the lower gave the observed wetting in 50 of 59 pairs, and wrongly said 'wets' in 9 and 'does not wet' in 0, while guessing that metals alone are wetted gets 50. No nitride, silica or passivated face was among these. A search of twice the effort from another seed, on 25 random pairs of this sort, ended over 0.1 eV lower for 8 of 129 structures and as much higher for 1 (by at most 1.2 eV, or 11% of that one's binding against free atoms). It found 6 forms that the first hadn't, and missed 3. With a denser mesh (and a metal one layer thicker) or a wider sheet, the binding per atom of 12 clusters of four against free atoms moved by at most 0.09 eV (2%). Heaped less flat moved by at most 0.11 eV (10% of its mean size), but for one case whose new search missed the lowest heap, by 2.0 eV.", "energies_eV": {"binding per atom, against lone adatoms": {"r²SCAN+rVV10": 0.07, "RPBE": 0.01, "PBEsol": 0.07}, "binding of the last atom, against a lone adatom": {"r²SCAN+rVV10": 0.15, "RPBE": 0.01, "PBEsol": 0.14}, "binding per atom, against free atoms": {"r²SCAN+rVV10": 2.82, "RPBE": 2.08, "PBEsol": 2.81}}, "agreement_on_the_sign": {"binding per atom, against lone adatoms": "too close to tell, as a value is within 0.04 eV of zero"}, "forms_not_found": {"heaped": "Of the heaped structures that r²SCAN+rVV10 followed, 1 became flat."}, "structures_in_r²SCAN+rVV10": {"surface_cell_ang": [[10.95, 0.0], [-3.65, 10.32]], "flat": {"shape": "a line", "raised_atoms": 0, "distances_between_neighbours_ang": [3.14], "each_atom's_nearest_in_the_slab_ang": ["O 2.66, W 2.99", "O 2.66, W 3.03"], "heights_over_the_clean_slab's_highest_atom_but_H_ang": [1.44, 1.43], "largest_move_of_a_slab_atom_but_H_ang": 0.08, "bader_charge_e": 0.73, "atoms'_Hirshfeld_moments_muB": [0.0, 0.0], "moment_of_the_cell_muB": 0.0, "work_function_eV": 4.61, "binding_within_the_cluster_lifted_off_and_frozen_eV": 1.4, "binding_of_that_frozen_cluster_to_the_slab_eV": 4.24, "distance_to_its_periodic_image_ang": 7.8, "atoms_from_its_middle_ang": ["In -0.50 1.49 0.00", "In 0.50 -1.49 0.00"], "nearest_slab_atoms_ang": ["O -1.74 -1.85 -1.39", "O -2.64 0.75 -1.39", "W 0.43 2.56 -2.62", "W -0.37 -2.76 -2.61", "W 1.34 -0.03 -2.61", "W -1.29 -0.17 -2.60", "W -2.19 2.43 -2.59", "W 2.25 -2.61 -2.59", "O 1.90 3.37 -1.42"]}}, "lone_adatom": {"binding_against_the_free_atom_eV": {"r²SCAN+rVV10": 2.75, "RPBE": 2.07, "PBEsol": 2.74}, "in_r²SCAN+rVV10": {"each_atom's_nearest_in_the_slab_ang": ["O 2.63, W 3.01"], "heights_over_the_clean_slab's_highest_atom_but_H_ang": [1.44], "largest_move_of_a_slab_atom_but_H_ang": 0.08, "bader_charge_e": 0.45, "atoms'_Hirshfeld_moments_muB": [0.0], "moment_of_the_cell_muB": 0.0, "work_function_eV": 4.77}}, "free_atom's_unpaired_electrons": {"r²SCAN+rVV10": 1.0, "RPBE": 1.0, "PBEsol": 1.0}, "clean_slab_in_r²SCAN+rVV10": {"work_function_eV": 5.13}, "run_times": ["relaxations with a learned potential, and not DFT, 5 runs (73 to 74 atoms): 1 to 9 s each on one shared H100.", "search for a cluster's structures on the learned potential PET-MAD-S v1.6.0, 2 runs (73 to 74 atoms): 192 to 315 s each on 8 vCPUs (AMD EPYC).", "search for a cluster's structures on the learned potential PET-OMat-S v1.0.0, 2 runs (73 to 74 atoms): 70 to 311 s each on 8 vCPUs (AMD EPYC, Intel Xeon).", "r²SCAN+rVV10 points of a first look at a cluster, in the DFT code, 6 runs (73 to 74 atoms): 10 to 13 s each on one H100.", "r²SCAN+rVV10 points of a first look at a cluster (first steps chosen on PET-MAD-S v1.6.0, corrected to them), in the DFT code, 2 runs (73 to 74 atoms): 17 to 18 s each on one H100.", "r²SCAN+rVV10 points of a first look at a cluster (first steps chosen on PET-OMat-S v1.0.0, corrected to them), in the DFT code, 6 runs (73 to 74 atoms): 16 to 23 s each on one H100.", "r²SCAN+rVV10 points that relax a cluster (first steps chosen on PET-OMat-S v1.0.0, corrected to them), in the DFT code, 3 runs (73 to 74 atoms): 17 to 27 s each on one H100.", "r²SCAN+rVV10 points that relax a cluster, with the search for lower states (first steps chosen on PET-OMat-S v1.0.0, corrected to them), in the DFT code (74 atoms): 47 s on one H100.", "r²SCAN+rVV10 points that relax a cluster, with the search for lower states (first steps chosen on PET-MAD-S v1.6.0, corrected to them), in the DFT code, 2 runs (73 to 74 atoms): 54 to 55 s each on one H100.", "RPBE points that relax a cluster, with the search for lower states (first steps chosen on PET-MAD-S v1.6.0, corrected to them), in the DFT code, 2 runs (73 to 74 atoms): 35 to 40 s each on one H100.", "PBEsol points that relax a cluster, with the search for lower states (first steps chosen on PET-MAD-S v1.6.0, corrected to them), in the DFT code, 2 runs (73 to 74 atoms): 39 to 43 s each on one H100.", "r²SCAN+rVV10 single points of a cluster lifted off its slab, with the search for lower states, in the DFT code (2 atoms): 16 s on one H100.", "r²SCAN+rVV10 relaxation of a clean slab (72 atoms): 1,632 s on 16 vCPUs (Intel Xeon).", "test of whether clusters break a slab's bonds, on the learned potential PET-MAD-S v1.6.0 (76 atoms): 71 s on 4 vCPUs (Intel Xeon).", "test of whether clusters break a slab's bonds, on the learned potential PET-OMat-S v1.0.0 (76 atoms): 51 s on 4 vCPUs (Intel Xeon).", "drawing of a cluster's random starts, 14 runs (73 to 78 atoms): 2 to 4 s each on 4 vCPUs (AMD EPYC, Intel Xeon).", "r²SCAN+rVV10 points that relax a cluster, with the search for lower states, in the DFT code (73 atoms): 43 s on one H100.", "RPBE relaxation of a clean slab, 2 runs (72 atoms): 111 to 597 s each on 16 vCPUs (Intel Xeon).", "PBEsol relaxation of a clean slab, 2 runs (72 atoms): 80 to 734 s each on 16 vCPUs (AMD EPYC, Intel Xeon).", "r²SCAN+rVV10 single point of a clean slab, with the search for lower states, in the DFT code (72 atoms): 975 s on 16 vCPUs (AMD EPYC).", "r²SCAN+rVV10 states of a free atom in the DFT code (1 atoms): 224 s on 8 vCPUs (AMD EPYC).", "RPBE single point of a clean slab, with the search for lower states, in the DFT code (72 atoms): 310 s on 16 vCPUs (AMD EPYC).", "RPBE states of a free atom in the DFT code (1 atoms): 85 s on 8 vCPUs (Intel Xeon).", "PBEsol single point of a clean slab, with the search for lower states, in the DFT code (72 atoms): 642 s on 16 vCPUs (AMD EPYC).", "PBEsol states of a free atom in the DFT code (1 atoms): 118 s on 8 vCPUs (AMD EPYC)."]}